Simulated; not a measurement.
{"formula": "Rb3LaV2O8", "space_group": "P2_1/m", "property": "effective masses", "method": {"name": "r²SCAN without spin–orbit coupling or phonons, as the bare bands' conductivity masses, averaged over each edge's carriers at 300 K", "program": "The DFT code and BoltzTraP2 26.3.1"}, "notes": ["A carrier's mass is the harmonic mean over directions.", "The distance to the next band is the least at one k-point, among the states within 0.1 eV of the edge.", "A density-of-states mass gives the effective density of states at 300 K, and can lie under the conductivity mass where a band isn't parabolic.", "Values are capped at 50 mₑ. A heavier mass is only rough, and the interpolation's noise can make it far too light.", "Coordinates of k are in the reciprocal axes of the conventional cell.", "The remaining notes are on the crystal's structure and ground state.", "In a chromate or an alkali metal's vanadate, the gap in r²SCAN can be too wide, as four were by 15 to 23% in our tests."], "caution": "Some of these results are doubtful; see the notes after them.", "values": {"electron_mass_mₑ": 14, "electron_masses_by_direction_mₑ": {"along b": 9.6, "normal to the ab plane": 9.9, "along a": "over 50"}, "electron_density_of_states_mass_mₑ": 12, "effective_density_of_conduction_states_at_300_K_per_cm3": 1.1e+21, "conduction_bottom_at": "zone-boundary point k = (0, 0, 0.5)", "distance_to_the_next_conduction_band_eV": 0.0, "hole_mass_mₑ": 14, "hole_masses_by_direction_mₑ": {"along b": 10, "at 5° from a": 11, "at 5° from the normal to the ab plane": 32}, "hole_density_of_states_mass_mₑ": 16, "effective_density_of_valence_states_at_300_K_per_cm3": 1.5e+21, "valence_top_at": "near k = (0, 0.4, 0.44)", "distance_to_the_next_valence_band_eV": 0.0}, "structure": {"cell": {"a": 7.862, "b": 6.036, "c": 10.146, "beta": 90.55}, "sites": [["Rb", "2e", 0.0054, 0.25, 0.1903], ["Rb", "2e", 0.3047, 0.25, 0.9191], ["Rb", "2e", 0.8647, 0.25, 0.5874], ["La", "2e", 0.508, 0.25, 0.2913], ["V", "2e", 0.3106, 0.25, 0.5751], ["V", "2e", 0.7317, 0.25, 0.9106], ["O", "2e", 0.2185, 0.25, 0.4219], ["O", "2e", 0.5215, 0.25, 0.5437], ["O", "2e", 0.67, 0.25, 0.0727], ["O", "2e", 0.9448, 0.25, 0.9022], ["O", "4f", 0.2568, 0.0156, 0.6619], ["O", "4f", 0.3449, 0.5161, 0.1678]], "relaxed_in": "r²SCAN", "starting_structure": "a guess, made by putting other elements into another crystal's structure, and relaxing or resizing it with learned potentials"}, "ground_state": {"method": "r²SCAN", "program": "dft", "energy_above_hull_meV_per_atom": 0, "magnetic_order": "none"}, "notes_on_the_results": {"notes": ["Electrons, whose edge lies at the zone-boundary point k = (0, 0, 0.5): 9.59 mₑ along b, 9.88 normal to the ab plane and 83 along a, with a harmonic mean of 13.8. Their density-of-states mass, with all bands and valleys, is 12.3 mₑ. At the edge's own wavevector, the next band lies 0.11 eV higher. Among the states within 0.1 eV of the edge, that vertical distance falls to zero.", "The remaining notes are on the crystal's structure and ground state.", "Learned potentials relaxed some other structures of this formula and put them higher, and DFT didn't calculate them, so one may still be lower."], "on_the_method": {"known_error": "We have no test on bands as narrow as its electrons' and holes', whose masses depend strongly on the functional, and whose real carriers often hop as small polarons."}}, "run_times": {"this_property": ["r²SCAN single point with band energies, 5 runs (28 atoms, 24 k-points): from 7 s (bands at 39 k-points) to 2.0 min (bands at 320 k-points) on 16 vCPUs, summing to 3.8 min.", "r²SCAN single point with band energies (28 atoms, 24 k-points, bands at 2 k-points): 19 s on 4 vCPUs (Intel Xeon).", "BoltzTraP2, band interpolation and Boltzmann transport (28 atoms, 16 bands, 271 irreducible k-points): 5 s on 4 vCPUs (Intel Xeon).", "Together these used 62 vCPU-minutes."]}}